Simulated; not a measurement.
{"reaction": "MoOCl4 + In(CH3)3 → MoO(CH3)Cl3 + In(CH3)2Cl", "what": "Exchange of ligands in the gas: Cl on Mo changes places with CH3 on the In of In(CH3)3.", "about": "One reaction of two uncharged molecules in the gas. The first is a precursor for atomic layer or chemical vapour deposition, a fragment of one or the product of its earlier exchanges, and the other a co-reactant, etchant, by-product or radical that it may meet. Such reactions run where doses overlap, and are only analogues of those on a surface. The reaction was listed by rule, so the same pair may react faster in another way, and its molecules may never have been made. Each is taken as a monomer, though some, such as BH3 and many of Al's, dimerise. Formulas show which atoms are joined, and no multiple bonds.", "method": {"program": "PySCF 2.15.1, in Gaussian basis sets with density fitting. Elements beyond Kr have scalar-relativistic core potentials, and lighter ones no relativity.", "search": "The learned potential OrbMol-v2 searched each molecule's shapes, conformers and spins. It sought the path from random guesses with the bonds half made, and by drawing the free molecules together, and followed each saddle down on both sides. Isomers of one complex are taken to interconvert freely.", "structures": "The lowest few forms of each molecule and the lowest path's saddles were relaxed in ωB97X-D3(BJ), in def2-TZVP with def2-SVP on C and H. So were that path's intermediates, and the reactants' complex and the deepest one where the potential binds them by over 34 kJ/mol, in one whole spin. That functional also gave the harmonic vibrations (by finite differences), the dipoles, the Mayer bond orders and the Hirshfeld charges, whose free atoms are spherical, spin-restricted Hartree–Fock ones.", "energies": "Single points on those structures in def2-TZVPD, with no counterpoise correction. ωB97M-V is the main method, and each molecule has the spin that is lowest in it. Open shells are unrestricted, and so is a singlet saddle, pair's complex or molecule with a partly filled d shell, where ωB97X-D3(BJ) finds that lower. Those states were tested for stability only in that functional, from which the others start. The d⁰ molecules of Cr, Ru and Os were tested too, unless a doubt says otherwise, but are taken as open shells only where all four functionals prefer that by 8 kJ/mol or more, since exact exchange favours it. Other singlet molecules are restricted and untested. r²SCAN has no exact exchange, and usually puts barriers too low. Spin–orbit coupling is left out, but for the levels of free O, OH and halogen atoms, which are from separate first-order PBE0 runs in our DFT code.", "CCSD(T)": "On restricted Hartree–Fock orbitals with a frozen core, in def2-TZVPP, plus MP2's change on going to def2-QZVPP. It isn't extrapolated to a complete basis. Transition metals' outer s and p shells, and the d shells of Ga to Br and In to I, are correlated in these valence bases with no counterpoise correction, which overbinds their saddles and complexes (by up to 26 kJ/mol, or 39%, in a few tests in MP2).", "thermal_terms": "Ideal gases at 1 bar, of rigid rotors with unscaled harmonic vibrations, each in one conformer. The entropy of modes under about 100 cm⁻¹ is damped by Grimme's formula. All the methods share these terms.", "rates": "Transition-state theory from the free reactants over each saddle, with Eckart's tunnelling. That is in series with their meeting, as hard spheres 5 Å across, and with the products' parting, by detailed balance with such a meeting (or for a single product, with its falling apart at kT/h). They're forward rates, in the limit of high pressure, with any complex in a steady state. An error of 10 kJ/mol changes one eightfold at 300 °C. The shared entropies' error can be tenfold too, and isn't in the spread."}, "known_errors": ["Against measurements on small molecules, ωB97M-V missed three of our five marks. Its reaction enthalpies are off by 7 kJ/mol on average (8%) in 27 cases with no transition metal, which passed, and by 20 (24%) in 14 with one, which missed. Its 16 rates of abstraction are off threefold on average, which passed. Its 12 other rates are off twentyfold, and their changes between like cases by 106%, which missed. The worst are its only two of transition metals: Ti(NMe2)4 with NH3 is ten million times too slow, for no known reason, and Fe(CO)4 with H2, which changes spin, 20,000 times too fast. Its 20 activation energies are off by 7 kJ/mol (42%), which missed. In that order CCSD(T), which lacks that Ti case, is off by 6%, 16%, elevenfold, eightfold and 21%. Four more cases have no calculated rate. Nearly all the rates are of silanes and germanes, and none is of Mo, W, Ru, Rh or Ir, nor of an exchange between centres, a silylation, an addition to an oxo or a transfer of O.", "In 47 random cases with a rate, most of them small, a separate search from other random starts gave one over ten times higher in 1 (2%), by 300,000 times, and over ten times lower in 2.", "DFT refines only the potential's lowest saddle for a stage, unless that fails. "], "molecules": {"MoOCl4": {"spin": "singlet", "reacting_bonds": ["Mo–Cl 2.27 Å, order 1.09"], "charges_e": ["Mo +0.82"], "dipole_D": 0.01, "symmetry_number": 4}, "In(CH3)3": {"spin": "singlet", "reacting_bonds": ["In–C 2.15 Å, order 1.03"], "charges_e": ["In +0.60"], "dipole_D": 0.01, "symmetry_number": 6}, "MoO(CH3)Cl3": {"spin": "singlet", "reacting_bonds": ["Mo–C 2.16 Å, order 1.03"], "charges_e": ["Mo +0.81"], "dipole_D": 1.46, "symmetry_number": 1}, "In(CH3)2Cl": {"spin": "singlet", "reacting_bonds": ["In–Cl 2.36 Å, order 0.92"], "charges_e": ["In +0.62"], "dipole_D": 3.84, "symmetry_number": 2}}, "reaction_enthalpy_at_298_K_kJ_mol": {"ωB97M-V": -82.8, "PW6B95-D3(BJ)": -75.1, "PBE0-D3(BJ)": -74.1, "r²SCAN-D4": -67.7, "CCSD(T)": -77.6, "range": "15.1 kJ/mol, 20% of their mean size", "signs": "agree"}, "of_which_zero_point_kJ_mol": 6.1, "reaction_entropy_at_298_K_J_mol_K": 0.1, "ωB97M-V_reaction_free_energy_at_1_bar_kJ_mol": {"100 °C": -83.1, "200 °C": -83.5, "300 °C": -84.0, "400 °C": -84.5}, "paths": [{"whole_spin": "singlet", "tries": 176, "path": "The lowest found. A lower one may exist.", "stages": [{"saddle_between": "the reactants' complex and an intermediate with both the old and the new bonds, by descents in DFT", "imaginary_mode_cm-1": "77i", "enthalpy_over_the_free_reactants_at_298_K_kJ_mol": {"ωB97M-V": -19.0, "PW6B95-D3(BJ)": -22.1, "PBE0-D3(BJ)": -16.6, "r²SCAN-D4": -17.1, "range": "5.5 kJ/mol, 29% of their mean size", "signs": "agree"}, "of_which_zero_point_kJ_mol": 6.0, "entropy_at_298_K_J_mol_K": -199.1, "parting": ["Mo–Cl 2.44 Å, order 0.79", "In–C 2.25 Å, order 0.62"], "forming": ["Mo–C 2.71 Å, order 0.42", "In–Cl 2.60 Å, order 0.27"], "charge_on_the_first_reactants_atoms_e": 0.12, "structure_Å": "Mo 0.00 0.00 0.00; Cl 0.88 0.31 2.06; Cl 1.00 -2.00 -0.32; Cl -0.75 -0.23 -2.31; Cl -0.39 2.21 -0.30; O -1.48 -0.49 0.49; In 1.66 0.53 -2.92; C 2.44 0.85 -0.83; H 2.47 0.30 0.11; H 3.44 0.60 -1.24; H 2.44 1.93 -0.60; C 1.29 2.46 -3.77; H 2.23 3.03 -3.87; H 0.61 3.03 -3.13; H 0.84 2.37 -4.77; C 2.41 -1.28 -3.77; H 3.49 -1.18 -4.00; H 2.28 -2.12 -3.07; H 1.88 -1.52 -4.71"}], "lowest_complexes_found": [{"what": "the products' complex", "enthalpy_over_the_free_reactants_at_298_K_kJ_mol": {"ωB97M-V": -159.6, "PW6B95-D3(BJ)": -151.0, "PBE0-D3(BJ)": -143.8, "r²SCAN-D4": -134.7, "range": "24.9 kJ/mol, 17% of their mean size", "signs": "agree"}, "entropy_at_298_K_J_mol_K": -178.8, "parting": ["Mo–Cl 2.65 Å, order 0.55", "In–C 3.88 Å, order 0.00"], "forming": ["Mo–C 2.12 Å, order 1.10", "In–Cl 2.52 Å, order 0.48"], "other_bonds_between_the_two": ["Cl–In 2.58 Å, order 0.40"], "charge_on_the_first_reactants_atoms_e": -0.16}]}], "rates": {"°C": [100, 200, 300, 400], "log10_rate_constant_cm3_per_molecule_and_s": {"ωB97M-V": [-14.2, -14.6, -14.8, -15.0], "PW6B95-D3(BJ)": [-13.8, -14.3, -14.6, -14.7], "PBE0-D3(BJ)": [-14.5, -14.9, -15.1, -15.2], "r²SCAN-D4": [-14.5, -14.8, -15.0, -15.1], "range": [0.7, 0.6, 0.5, 0.5]}, "ωB97M-V_log10_chance_per_collision": [-4.5, -5.0, -5.3, -5.4], "ωB97M-V_limited_at_300_°C_by": "a saddle", "ωB97M-V_tunnelling_factor_at_the_highest_saddle": [1.0, 1.0, 1.0, 1.0]}, "doubts": ["Some of these results are doubtful; see the notes after them."], "notes_on_the_results": {"doubts": ["In DFT the singlet path stops at an intermediate, and the rest of the way wasn't followed, so a higher saddle may have been missed.", "Its highest saddle lies below the free reactants in electronic energy, where transition-state theory overstates the rate. No barrier was sought on the way into the complex before it."]}, "run_times": ["search over shapes, conformers and spins, with the learned potential OrbMol-v2, 4 runs (6 to 13 atoms): 17 to 38 s each on 4 vCPUs (AMD EPYC).", "ωB97X-D3(BJ) relaxations and vibrations, and single points in four functionals, in PySCF, 2 runs (6 to 9 atoms): 326 to 502 s each on 8 vCPUs (AMD EPYC).", "ωB97X-D3(BJ) relaxations and vibrations, and single points in four functionals, in PySCF, 2 runs (10 to 13 atoms): 224 to 356 s each on 4 vCPUs (AMD EPYC).", "search for a reaction's path, with the learned potential OrbMol-v2, 2 runs (19 atoms): 753 to 965 s each on 16 vCPUs (AMD EPYC).", "ωB97X-D3(BJ) saddle search and vibrations, and single points in four functionals, in PySCF (19 atoms): 8,267 s on 16 vCPUs (AMD EPYC).", "ωB97X-D3(BJ) relaxation of a complex, its vibrations, and single points in four functionals, in PySCF (19 atoms): 3,663 s on 16 vCPUs (AMD EPYC).", "CCSD(T) in a triple-zeta basis, and MP2 in that and a quadruple-zeta one, in PySCF, 3 runs (6 to 13 atoms): 387 to 517 s each on 8 vCPUs (AMD EPYC).", "CCSD(T) in a triple-zeta basis, and MP2 in that and a quadruple-zeta one, in PySCF (9 atoms): 906 s on 16 vCPUs (AMD EPYC)."]}